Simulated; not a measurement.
{"series": "Diffusion of W in place of Cu, with one Cu vacancy, along grain boundaries of CuAl2 (θ phase)", "what_changes": "the boundary", "about": "These values are gathered from the members' own records, and the series may have further members that aren't given here. A pair of members is compared in the methods that have both. The methods disagree on it if two put it in opposite orders, each by more than any stated margin, and it's otherwise too close to tell if one is within that margin. Signs are counted likewise. A percentage is null where the mean size is within the margin. Agreement between methods doesn't show that they're right.", "quantities": [{"quantity": "migration barrier in the easiest direction, in eV", "methods_and_checks": ["r²SCAN forms and saddles in the DFT code, from a learned potential's search, with the other methods as single points on those structures, scaled to their own lattices. They're at 0 K, with one defect in a small periodic cell. Each migration barrier counts from the lowest state in its own cell, so a boundary that binds the mover can have a higher one than the crystal and still carry more. A migration barrier leaves out the cost of forming the defect. Antisites weren't sought beside a guest, while one of the host's own defects stands for any small group that was found with that atom less or more. Too few measurements could be compared to pass or fail our migration barriers in conducting compounds. The mean error of r²SCAN was 1.56 eV for 3 loosely measured activation energies of guests in films of TiN (205% of their size, with all of ours too high). Such measurements disagree widely, and a film may have open gaps between its grains."], "members": [{"member": "(112)[1-10] symmetric tilt boundary", "note": "At the boundary its lowest form is Al on Cu, Al on Cu, Cu on Al, Cu on Al and an empty site of Cu, which in r²SCAN is 0.98 eV under the lowest listed one with no antisite. In the perfect crystal its lowest form is Al on Cu and an empty site of Al, which in r²SCAN is 0.29 eV under the lowest listed one with no antisite. For W in place of Cu, with one Cu vacancy, at the boundary: in this narrow cell it can travel through its periodic image, by a closed row of displaced atoms or by leaving a part of itself behind, which is no lone defect's route. Such forms, and the hops whose proposed paths do so, were set aside. For W in place of Cu, with one Cu vacancy, at the boundary: its lowest form has an atom on another element's site, and might come apart. Such forms weren't sought systematically, so other cells may have one that was missed. In r²SCAN, at the relaxations' settings, it lies 0.13 eV under the lowest relaxed form with none, from which its barriers would be that much lower. The relaxed hops of its routes don't pass that form, so its barriers assume equilibrium between the forms, and leaving it may take more. For W in place of Cu, with one Cu vacancy, at the boundary: its route along [1-10] passes a form with an atom on another element's site, and such routes weren't sought systematically. For W in place of Cu, with one Cu vacancy, at the boundary: its highest hop along [1-10] moves 5 atoms at once, by 7.6 Å in all, in a cell only 9.8 Å wide, so its barrier may depend on that width. At the boundary a lone Cu vacancy's lowest route passes through antisites in r²SCAN. Those weren't sought systematically beside the guest, so the guest's barrier may be too high, and its values don't compare with that vacancy's.", "r²SCAN": 2.3, "PBEsol": 2.41, "RPBE": 2.07}, {"member": "(211) twin boundary", "note": "At the boundary its lowest form is Al on Cu and an empty site of Al, which in r²SCAN is 0.16 eV under the lowest listed one with no antisite. In the perfect crystal its lowest form is Al on Cu and an empty site of Al, which in r²SCAN is 0.29 eV under the lowest listed one with no antisite. For W in place of Cu, with one Cu vacancy, at the boundary: its lowest form has an atom on another element's site, and might come apart. Such forms weren't sought systematically, so other cells may have one that was missed. In r²SCAN, at the relaxations' settings, it lies 0.10 eV under the lowest relaxed form with none, from which its barriers would be that much lower. The relaxed hops of its routes don't pass that form, so its barriers assume equilibrium between the forms, and leaving it may take more. For W in place of Cu, with one Cu vacancy, at the boundary: its route along [01-1] passes a form with an atom on another element's site, and such routes weren't sought systematically. For W in place of Cu, with one Cu vacancy, at the boundary: its highest hop along [01-1] moves 4 atoms at once, by 7.6 Å in all, in a cell only 8.4 Å wide, so its barrier may depend on that width. At the boundary a lone Cu vacancy's lowest route passes through antisites in r²SCAN. Those weren't sought systematically beside the guest, so the guest's barrier may be too high, and its values don't compare with that vacancy's.", "r²SCAN": 1.91, "PBEsol": 1.75, "RPBE": 1.61}], "agreement": {"margin": 0.05, "all methods": {"on_each_member's_sign": {"agree": 2, "disagree": 0}, "on_each_pair's_order": {"agree": 1, "disagree": 0}}, "PBEsol against r²SCAN": {"on_each_member's_sign": {"agree": 2, "disagree": 0}, "on_each_pair's_order": {"agree": 1, "disagree": 0}, "mean_difference": -0.025, "mean_absolute_difference_as_percent_of_the_mean_size": 6.4, "mean_absolute_difference_in_changes_between_members_as_percent_of_their_mean_size": 69.2}, "RPBE against r²SCAN": {"on_each_member's_sign": {"agree": 2, "disagree": 0}, "on_each_pair's_order": {"agree": 1, "disagree": 0}, "mean_difference": -0.265, "mean_absolute_difference_as_percent_of_the_mean_size": 12.6, "mean_absolute_difference_in_changes_between_members_as_percent_of_their_mean_size": 17.9}}}, {"quantity": "segregation energy of the lowest state, in eV (negative where it's bound)"}, {"quantity": "migration barrier in the easiest direction less the perfect crystal's, in eV", "methods_and_checks": ["r²SCAN forms and saddles in the DFT code, from a learned potential's search, with the other methods as single points on those structures, scaled to their own lattices. They're at 0 K, with one defect in a small periodic cell. Each migration barrier counts from the lowest state in its own cell, so a boundary that binds the mover can have a higher one than the crystal and still carry more. A migration barrier leaves out the cost of forming the defect. Antisites weren't sought beside a guest, while one of the host's own defects stands for any small group that was found with that atom less or more. Too few measurements could be compared to pass or fail our migration barriers in conducting compounds. The mean error of r²SCAN was 1.56 eV for 3 loosely measured activation energies of guests in films of TiN (205% of their size, with all of ours too high). Such measurements disagree widely, and a film may have open gaps between its grains."], "members": [{"member": "(112)[1-10] symmetric tilt boundary", "note": "At the boundary its lowest form is Al on Cu, Al on Cu, Cu on Al, Cu on Al and an empty site of Cu, which in r²SCAN is 0.98 eV under the lowest listed one with no antisite. In the perfect crystal its lowest form is Al on Cu and an empty site of Al, which in r²SCAN is 0.29 eV under the lowest listed one with no antisite. For W in place of Cu, with one Cu vacancy, at the boundary: in this narrow cell it can travel through its periodic image, by a closed row of displaced atoms or by leaving a part of itself behind, which is no lone defect's route. Such forms, and the hops whose proposed paths do so, were set aside. For W in place of Cu, with one Cu vacancy, at the boundary: its lowest form has an atom on another element's site, and might come apart. Such forms weren't sought systematically, so other cells may have one that was missed. In r²SCAN, at the relaxations' settings, it lies 0.13 eV under the lowest relaxed form with none, from which its barriers would be that much lower. The relaxed hops of its routes don't pass that form, so its barriers assume equilibrium between the forms, and leaving it may take more. For W in place of Cu, with one Cu vacancy, at the boundary: its route along [1-10] passes a form with an atom on another element's site, and such routes weren't sought systematically. For W in place of Cu, with one Cu vacancy, at the boundary: its highest hop along [1-10] moves 5 atoms at once, by 7.6 Å in all, in a cell only 9.8 Å wide, so its barrier may depend on that width. For W in place of Cu, with one Cu vacancy, in the perfect crystal: its lowest form has an atom on another element's site, and might come apart. Such forms weren't sought systematically, so other cells may have one that was missed. In r²SCAN, at the relaxations' settings, it lies 0.20 eV under the lowest relaxed form with none, from which its barriers would be that much lower. For W in place of Cu, with one Cu vacancy, in the perfect crystal: its route in any direction passes a form with an atom on another element's site, and such routes weren't sought systematically. At the boundary a lone Cu vacancy's lowest route passes through antisites in r²SCAN. Those weren't sought systematically beside the guest, so the guest's barrier may be too high, and its values don't compare with that vacancy's.", "r²SCAN": 1.28, "PBEsol": 1.56, "RPBE": 1.25}, {"member": "(211) twin boundary", "note": "At the boundary its lowest form is Al on Cu and an empty site of Al, which in r²SCAN is 0.16 eV under the lowest listed one with no antisite. In the perfect crystal its lowest form is Al on Cu and an empty site of Al, which in r²SCAN is 0.29 eV under the lowest listed one with no antisite. For W in place of Cu, with one Cu vacancy, at the boundary: its lowest form has an atom on another element's site, and might come apart. Such forms weren't sought systematically, so other cells may have one that was missed. In r²SCAN, at the relaxations' settings, it lies 0.10 eV under the lowest relaxed form with none, from which its barriers would be that much lower. The relaxed hops of its routes don't pass that form, so its barriers assume equilibrium between the forms, and leaving it may take more. For W in place of Cu, with one Cu vacancy, at the boundary: its route along [01-1] passes a form with an atom on another element's site, and such routes weren't sought systematically. For W in place of Cu, with one Cu vacancy, at the boundary: its highest hop along [01-1] moves 4 atoms at once, by 7.6 Å in all, in a cell only 8.4 Å wide, so its barrier may depend on that width. For W in place of Cu, with one Cu vacancy, in the perfect crystal: its lowest form has an atom on another element's site, and might come apart. Such forms weren't sought systematically, so other cells may have one that was missed. In r²SCAN, at the relaxations' settings, it lies 0.20 eV under the lowest relaxed form with none, from which its barriers would be that much lower. For W in place of Cu, with one Cu vacancy, in the perfect crystal: its route in any direction passes a form with an atom on another element's site, and such routes weren't sought systematically. At the boundary a lone Cu vacancy's lowest route passes through antisites in r²SCAN. Those weren't sought systematically beside the guest, so the guest's barrier may be too high, and its values don't compare with that vacancy's.", "r²SCAN": 0.89, "PBEsol": 0.9, "RPBE": 0.78}], "agreement": {"margin": 0.05, "all methods": {"on_each_member's_sign": {"agree": 2, "disagree": 0}, "on_each_pair's_order": {"agree": 1, "disagree": 0}}, "PBEsol against r²SCAN": {"on_each_member's_sign": {"agree": 2, "disagree": 0}, "on_each_pair's_order": {"agree": 1, "disagree": 0}, "mean_difference": 0.145, "mean_absolute_difference_as_percent_of_the_mean_size": 13.4, "mean_absolute_difference_in_changes_between_members_as_percent_of_their_mean_size": 69.2}, "RPBE against r²SCAN": {"on_each_member's_sign": {"agree": 2, "disagree": 0}, "on_each_pair's_order": {"agree": 1, "disagree": 0}, "mean_difference": -0.07, "mean_absolute_difference_as_percent_of_the_mean_size": 6.5, "mean_absolute_difference_in_changes_between_members_as_percent_of_their_mean_size": 20.5}}}, {"quantity": "activation energy of that mover's dilute flux in the easiest direction less the perfect crystal's, in eV (with the segregation energy counted)", "methods_and_checks": ["r²SCAN forms and saddles in the DFT code, from a learned potential's search, with the other methods as single points on those structures, scaled to their own lattices. They're at 0 K, with one defect in a small periodic cell. Each migration barrier counts from the lowest state in its own cell, so a boundary that binds the mover can have a higher one than the crystal and still carry more. A migration barrier leaves out the cost of forming the defect. Antisites weren't sought beside a guest, while one of the host's own defects stands for any small group that was found with that atom less or more. Too few measurements could be compared to pass or fail our migration barriers in conducting compounds. The mean error of r²SCAN was 1.56 eV for 3 loosely measured activation energies of guests in films of TiN (205% of their size, with all of ours too high). Such measurements disagree widely, and a film may have open gaps between its grains. "], "members": [{"member": "(112)[1-10] symmetric tilt boundary", "note": "At the boundary its lowest form is Al on Cu, Al on Cu, Cu on Al, Cu on Al and an empty site of Cu, which in r²SCAN is 0.98 eV under the lowest listed one with no antisite. In the perfect crystal its lowest form is Al on Cu and an empty site of Al, which in r²SCAN is 0.29 eV under the lowest listed one with no antisite. For W in place of Cu, with one Cu vacancy, at the boundary: in this narrow cell it can travel through its periodic image, by a closed row of displaced atoms or by leaving a part of itself behind, which is no lone defect's route. Such forms, and the hops whose proposed paths do so, were set aside. For W in place of Cu, with one Cu vacancy, at the boundary: its lowest form has an atom on another element's site, and might come apart. Such forms weren't sought systematically, so other cells may have one that was missed. In r²SCAN, at the relaxations' settings, it lies 0.13 eV under the lowest relaxed form with none, from which its barriers would be that much lower. The relaxed hops of its routes don't pass that form, so its barriers assume equilibrium between the forms, and leaving it may take more. For W in place of Cu, with one Cu vacancy, at the boundary: its route along [1-10] passes a form with an atom on another element's site, and such routes weren't sought systematically. For W in place of Cu, with one Cu vacancy, at the boundary: its highest hop along [1-10] moves 5 atoms at once, by 7.6 Å in all, in a cell only 9.8 Å wide, so its barrier may depend on that width. For W in place of Cu, with one Cu vacancy, in the perfect crystal: its lowest form has an atom on another element's site, and might come apart. Such forms weren't sought systematically, so other cells may have one that was missed. In r²SCAN, at the relaxations' settings, it lies 0.20 eV under the lowest relaxed form with none, from which its barriers would be that much lower. For W in place of Cu, with one Cu vacancy, in the perfect crystal: its route in any direction passes a form with an atom on another element's site, and such routes weren't sought systematically. At the boundary a lone Cu vacancy's lowest route passes through antisites in r²SCAN. Those weren't sought systematically beside the guest, so the guest's barrier may be too high, and its values don't compare with that vacancy's.", "r²SCAN": -0.27, "PBEsol": -0.37, "RPBE": -0.47}, {"member": "(211) twin boundary", "note": "At the boundary its lowest form is Al on Cu and an empty site of Al, which in r²SCAN is 0.16 eV under the lowest listed one with no antisite. In the perfect crystal its lowest form is Al on Cu and an empty site of Al, which in r²SCAN is 0.29 eV under the lowest listed one with no antisite. For W in place of Cu, with one Cu vacancy, at the boundary: its lowest form has an atom on another element's site, and might come apart. Such forms weren't sought systematically, so other cells may have one that was missed. In r²SCAN, at the relaxations' settings, it lies 0.10 eV under the lowest relaxed form with none, from which its barriers would be that much lower. The relaxed hops of its routes don't pass that form, so its barriers assume equilibrium between the forms, and leaving it may take more. For W in place of Cu, with one Cu vacancy, at the boundary: its route along [01-1] passes a form with an atom on another element's site, and such routes weren't sought systematically. For W in place of Cu, with one Cu vacancy, at the boundary: its highest hop along [01-1] moves 4 atoms at once, by 7.6 Å in all, in a cell only 8.4 Å wide, so its barrier may depend on that width. For W in place of Cu, with one Cu vacancy, in the perfect crystal: its lowest form has an atom on another element's site, and might come apart. Such forms weren't sought systematically, so other cells may have one that was missed. In r²SCAN, at the relaxations' settings, it lies 0.20 eV under the lowest relaxed form with none, from which its barriers would be that much lower. For W in place of Cu, with one Cu vacancy, in the perfect crystal: its route in any direction passes a form with an atom on another element's site, and such routes weren't sought systematically. At the boundary a lone Cu vacancy's lowest route passes through antisites in r²SCAN. Those weren't sought systematically beside the guest, so the guest's barrier may be too high, and its values don't compare with that vacancy's.", "r²SCAN": -0.16, "PBEsol": -0.28, "RPBE": -0.29}], "agreement": {"margin": 0.05, "all methods": {"on_each_member's_sign": {"agree": 2, "disagree": 0}, "on_each_pair's_order": {"agree": 1, "disagree": 0}}, "PBEsol against r²SCAN": {"on_each_member's_sign": {"agree": 2, "disagree": 0}, "on_each_pair's_order": {"agree": 1, "disagree": 0}, "mean_difference": -0.11, "mean_absolute_difference_as_percent_of_the_mean_size": 51.2, "mean_absolute_difference_in_changes_between_members_as_percent_of_their_mean_size": 18.2}, "RPBE against r²SCAN": {"on_each_member's_sign": {"agree": 2, "disagree": 0}, "on_each_pair's_order": {"agree": 1, "disagree": 0}, "mean_difference": -0.165, "mean_absolute_difference_as_percent_of_the_mean_size": 76.7, "mean_absolute_difference_in_changes_between_members_as_percent_of_their_mean_size": 63.6}}}]}